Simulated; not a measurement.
{"material": "F-43m CdS(110) on F-43m YPtSb(110)", "family": "junctions of semiconductors and insulators", "design": {"substrate": "YPtSb", "film": "CdS F-43m", "fit": 1}, "method": "One abrupt interface between two stoichiometric slabs in vacuum, at 0 K, with the film strained to the substrate. Indices are on the axes of each space group's standard setting. Each crystal was relaxed beforehand in r²SCAN+rVV10 in VASP. The learned potential PET-MAD ranked its faces and endings, and with D3 chose the arrangement, and but for magnetic metals and some other magnets set the film's thinning and inner displacements and each slab's far face, which DFT holds as they are. r²SCAN+rVV10 in our DFT code (PAW, 480 eV, dipole correction) relaxed up to 6 Å on each side of the interface, and the same atoms of each slab alone, for up to three pairs of endings. The values are those of the pair with the highest work of separation less the cost of its two cuts, which is the potential's less what the bare slabs gain in DFT. Band edges are those of the unstrained bulk crystals in HSE06, plus any spin–orbit shift from r²SCAN in VASP, lined up by the atoms' potentials in each slab's middle, and followed to the interface along any field there.", "check_against_measurements": {"summary": "The valence offsets were compared with published measurements on 103 pairs, whatever face was measured, and the conduction offsets on 40, many of them derived from measured gaps. They were 0.91 and 0.93 eV off (root mean square). Half of the valence offsets were within 0.38 eV, but 19 missed by over 1 eV, and the worst by 3.9 eV. Sorted afterwards, those with a face that is said to be made neutral by a partly filled plane, or with a warning of a field, did no better than predicting no change, and those with a gap of over 6 eV were about 1.2 eV off. The work and the dipole are unchecked. About a fifth of the library was added after this comparison: most of its magnets, ordered alloys and semimetals, every crystal of over 24 atoms, and those with Pr, Nd or a noble gas.", "properties": {"valence offset": {"bar": "missed, with a mean error in a change of 0.92 eV, against a bar of 0.35 and 1.76 for predicting no change", "least_change_taken_as_resolved": "0.95 eV"}, "conduction offset": {"bar": "missed, with a mean error in a change of 0.70 eV, against a bar of 0.35 and 1.42 for predicting no change", "least_change_taken_as_resolved": "0.95 eV"}}}, "known_limit": "Our DFT code often warns that a k-mesh, which is shifted off Γ, lacks the crystal's symmetry. For 107 bulk crystals with that warning, the HSE06 gaps were within 0.1 eV of VASP's. Its effect on the slabs is untested.", "warnings": ["Nothing tests how far the two crystals would react in time, or whether this interface could be grown. Other faces, endings or oxygen contents can give very different values."], "caution": "Some of these results are doubtful; see the notes after them.", "substrate": {"formula": "YPtSb", "space_group": "F-43m", "lattice_lengths_A": [6.566, 6.566, 6.566], "face": "(110)", "cells_in_the_ending": 1, "outer_planes_before_relaxing": "YPtSb, YPtSb at 2.3 Å", "on_the_relaxed_bare_face": "each element's outermost atom lies at a depth of 0.0 Å for Sb, 0.1 Å for Y and 0.3 Å for Pt", "hse06_gap_eV": 0.64, "r2scan_rvv10_gap_without_spin_orbit_coupling_eV": 0.53, "spin_orbit_coupling_included": true, "bare_ionisation_energy_eV": 3.62, "bare_electron_affinity_eV": 2.98}, "film": {"formula": "CdS", "space_group": "F-43m", "lattice_lengths_A": [5.862, 5.862, 5.862], "face": "(110)", "cells_in_the_ending": 1, "outer_planes_before_relaxing": "CdS, CdS at 2.1 Å", "on_the_relaxed_bare_face": "each element's outermost atom lies at a depth of 0.0 Å for S and 0.7 Å for Cd", "note": "The lattice lengths are the unstrained crystal's, and the bare levels the strained film's.", "hse06_gap_eV": 2.11, "r2scan_rvv10_gap_without_spin_orbit_coupling_eV": 1.5, "spin_orbit_coupling_included": true, "bare_ionisation_energy_eV": 6.66, "bare_electron_affinity_eV": 4.55}, "fit": "4 cells of CdS(110) on 3 of YPtSb(110), with [1-10] along [1-1-2], in 91.4 Å² and 178 atoms; the film is strained by −3.0% and −3.0% in the plane and +3.4% along its normal", "values": {"valence_offset_eV": -2.13, "conduction_offset_eV": -0.66, "work_of_separation_J_per_m2": 1.13, "shortest_distance_across_A": 2.56, "interface_dipole_eV": 0.9, "alignment": "a broken gap (type III), with the lower conduction edge in CdS and the higher valence edge in YPtSb"}, "standard_errors": {"valence_offset_eV": 0.2, "conduction_offset_eV": 0.2, "interface_dipole_eV": 0.2}, "definitions": {"valence_offset_eV": "The film's valence edge less the substrate's.", "conduction_offset_eV": "The film's conduction edge less the substrate's.", "work_of_separation_J_per_m2": "The energy to part the interface into two relaxed slabs, with the film still strained.", "shortest_distance_across_A": "The shortest distance between an atom of the substrate and one of the film.", "interface_dipole_eV": "How far joining raises the film's levels against the substrate's, from where a common vacuum level puts them.", "standard_errors": "Rough allowances for tied endings, a field in a slab, charge in r²SCAN's bands or a semimetal's gap on the k-mesh. They aren't statistical, and leave out the method's own error."}, "search": ["the learned potential PET-MAD, with D3's dispersion, relaxed 32 placings, and has a work of separation of 1.23 J/m² for this one", "YPtSb ends, before relaxing and in one cell of its face, in YPtSb, YPtSb at 2.3 Å", "CdS ends, before relaxing and in one cell of its face, in CdS, CdS at 2.1 Å"], "other_endings": [], "bonding": "shortest distance across 2.56 Å (S–Sb, the film's atom first); contacts within 1.17 times their covalent radii and 0.7 Å of both atoms' shortest: S–Sb 1.1 per nm² at 2.56 Å, S–Pt 1.1 per nm² at 2.62 Å, Cd–Pt 3.3 per nm² at 2.63–2.97 Å, S–Y 4.4 per nm² at 2.71–2.91 Å, Cd–Sb 2.2 per nm² at 2.82–2.95 Å, Cd–Y 2.2 per nm² at 3.21–3.35 Å", "structure": {"cell_A": [[4.643, 6.566, 0.0], [-9.285, 6.566, 0.0], [0.0, 0.0, 60.48]], "symbols": "Y Pt Sb Y Pt Sb Y Pt Sb Y Pt Sb Y Pt Sb Y Pt Sb Y Pt Sb Y Pt Sb Y Pt Sb Y Pt Sb Y Pt Sb Y Pt Sb Y Pt Sb Y Pt Sb Y Pt Sb Y Pt Sb Y Pt Sb Y Pt Sb Y Pt Sb Y Pt Sb Y Pt Sb Y Pt Sb Y Pt Sb Y Pt Sb Y Pt Sb Y Pt Sb Y Pt Sb Y Pt Sb Y Pt Sb Y Pt Sb Cd S Cd S Cd S Cd S Cd S Cd S Cd S Cd S Cd S Cd S Cd S Cd S Cd S Cd S Cd S Cd S Cd S Cd S Cd S Cd S Cd S Cd S Cd S Cd S Cd S Cd S Cd S Cd S Cd S Cd S Cd S Cd S Cd S Cd S Cd S Cd S Cd S Cd S Cd S Cd S Cd S Cd S Cd S Cd S", "substrate_atoms": 90, "positions_from_the_learned_potential_A": [[-2.32, 9.84, 7.91], [-4.64, 11.52, 8.1], [-2.32, 6.56, 7.81], [-4.64, 6.59, 10.23], [-2.32, 8.24, 10.21], [-4.64, 9.83, 10.24], [-2.32, 9.85, 12.55], [-4.64, 11.49, 12.55], [-2.32, 6.57, 12.55], [-4.64, 13.13, 14.87], [-2.32, 8.21, 14.87], [-4.64, 9.85, 14.87], [-2.32, 9.85, 17.19], [-4.64, 11.49, 17.19], [-2.32, 6.57, 17.19], [-4.64, 6.57, 19.51], [-2.32, 8.21, 19.51], [-4.64, 9.85, 19.51], [-2.32, 9.85, 21.83], [-4.64, 11.49, 21.83], [-6.96, 6.57, 21.83], [-4.64, 6.57, 24.15], [-2.32, 8.21, 24.15], [-4.64, 9.85, 24.15], [-2.3, 9.9, 26.45], [-4.63, 11.56, 26.5], [-2.3, 6.57, 26.47], [-4.6, 6.64, 28.94], [-2.19, 8.17, 28.58], [-4.68, 9.8, 28.67], [-6.96, 9.84, 7.91], [0.0, 4.96, 8.1], [-6.96, 6.56, 7.81], [0.0, 0.02, 10.23], [-6.97, 8.24, 10.21], [-0.0, 3.27, 10.24], [2.32, 3.28, 12.55], [0.0, 4.92, 12.55], [-6.96, 6.57, 12.55], [-0.0, 6.57, 14.87], [-6.96, 8.21, 14.87], [0.0, 3.28, 14.87], [-6.96, 9.85, 17.19], [-0.0, 4.92, 17.19], [-6.96, 6.57, 17.19], [0.0, 0.0, 19.51], [-6.96, 8.21, 19.51], [0.0, 3.28, 19.51], [-6.96, 9.85, 21.83], [-0.0, 4.92, 21.83], [2.32, 6.57, 21.83], [0.0, 0.0, 24.15], [-6.96, 8.21, 24.15], [-0.0, 3.28, 24.15], [2.34, 3.35, 26.39], [0.02, 4.99, 26.64], [-6.98, 6.61, 26.52], [-4.64, 12.95, 29.02], [-7.04, 8.28, 28.71], [-0.05, 3.07, 28.59], [-2.32, 3.27, 7.91], [-4.64, 4.96, 8.1], [2.32, 6.56, 7.81], [0.0, 6.59, 10.23], [-2.32, 1.68, 10.21], [-0.0, 9.83, 10.24], [-2.32, 3.28, 12.55], [-4.64, 4.92, 12.55], [2.32, 6.57, 12.55], [-4.64, 6.57, 14.87], [2.32, 8.21, 14.87], [-0.0, 9.85, 14.87], [-2.32, 3.28, 17.19], [-4.64, 4.92, 17.19], [2.32, 6.57, 17.19], [-0.0, 6.57, 19.51], [-2.32, 1.64, 19.51], [-0.0, 9.85, 19.51], [-2.32, 3.28, 21.83], [-4.64, 4.92, 21.83], [-2.32, 6.57, 21.83], [-0.0, 6.57, 24.15], [2.32, 8.21, 24.15], [-4.64, 3.28, 24.15], [-2.35, 3.37, 26.39], [-4.66, 5.02, 26.54], [2.33, 6.58, 26.46], [0.09, 6.51, 29.07], [-2.27, 1.64, 28.58], [-4.54, 3.23, 28.74], [-4.77, 4.9, 51.99], [-4.6, 7.24, 52.67], [-5.58, 7.93, 50.48], [-7.97, 7.15, 50.28], [-4.45, 4.67, 48.17], [-4.52, 7.18, 48.26], [-5.57, 7.92, 46.08], [-7.97, 7.15, 46.08], [-4.41, 4.64, 43.94], [-4.48, 7.15, 43.94], [-5.57, 7.92, 41.8], [-7.97, 7.15, 41.8], [-4.41, 4.64, 39.66], [-4.48, 7.15, 39.66], [-5.57, 7.92, 37.52], [-7.97, 7.15, 37.51], [-4.39, 4.52, 35.34], [-4.28, 7.04, 35.54], [-5.64, 7.99, 33.75], [-8.08, 7.34, 33.41], [-4.59, 4.36, 31.35], [-4.39, 6.94, 31.62], [-0.13, 1.61, 51.99], [0.04, 3.96, 52.67], [-0.94, 4.64, 50.48], [-3.33, 3.87, 50.28], [0.19, 1.38, 48.17], [0.12, 3.9, 48.26], [-0.93, 4.64, 46.08], [-3.32, 3.87, 46.08], [0.23, 1.35, 43.94], [0.16, 3.87, 43.94], [-0.93, 4.64, 41.8], [-3.32, 3.87, 41.8], [0.23, 1.35, 39.66], [0.16, 3.87, 39.66], [-0.93, 4.64, 37.52], [-3.32, 3.87, 37.51], [0.09, 1.52, 35.54], [0.05, 4.01, 35.29], [-1.07, 4.81, 33.13], [-3.24, 3.61, 33.27], [-7.05, 7.2, 31.11], [-0.02, 4.38, 30.76], [-2.45, 8.18, 51.99], [-2.28, 10.52, 52.67], [-3.26, 11.21, 50.48], [-5.65, 10.44, 50.28], [-2.13, 7.95, 48.17], [-2.2, 10.46, 48.26], [-3.25, 11.2, 46.08], [-5.64, 10.43, 46.08], [-2.09, 7.92, 43.94], [-2.16, 10.43, 43.94], [-3.25, 11.2, 41.8], [-5.64, 10.43, 41.8], [-2.09, 7.92, 39.66], [-2.16, 10.43, 39.66], [-3.25, 11.2, 37.52], [-5.64, 10.43, 37.51], [-1.9, 7.89, 35.29], [-2.17, 10.4, 35.39], [-3.51, 11.38, 33.52], [-5.82, 10.42, 33.18], [-2.32, 8.46, 31.23], [-2.51, 11.03, 31.26], [2.19, 4.9, 51.99], [2.36, 7.24, 52.67], [1.38, 7.93, 50.48], [-1.01, 7.15, 50.28], [2.51, 4.67, 48.17], [2.44, 7.18, 48.26], [1.39, 7.92, 46.08], [-1.0, 7.15, 46.08], [2.55, 4.64, 43.94], [2.48, 7.15, 43.94], [1.39, 7.92, 41.8], [-1.0, 7.15, 41.8], [2.55, 4.64, 39.66], [2.48, 7.15, 39.66], [1.39, 7.92, 37.52], [-1.0, 7.15, 37.51], [2.48, 4.63, 35.41], [2.43, 7.13, 35.32], [1.7, 7.65, 32.94], [-0.88, 7.31, 33.03], [2.58, 3.81, 30.76], [2.51, 6.8, 30.67]], "relaxed_positions_A": [[-2.32, 9.84, 7.91], [-4.64, 11.52, 8.1], [-2.32, 6.56, 7.81], [-4.64, 6.59, 10.23], [-2.32, 8.24, 10.21], [-4.64, 9.83, 10.24], [-2.32, 9.85, 12.55], [-4.64, 11.49, 12.55], [-2.32, 6.57, 12.55], [-4.64, 13.13, 14.87], [-2.32, 8.21, 14.87], [-4.64, 9.85, 14.87], [-2.32, 9.85, 17.19], [-4.64, 11.49, 17.19], [-2.32, 6.57, 17.19], [-4.64, 6.57, 19.51], [-2.32, 8.21, 19.51], [-4.64, 9.85, 19.51], [-2.32, 9.85, 21.83], [-4.64, 11.49, 21.83], [-6.96, 6.57, 21.83], [-4.64, 6.57, 24.15], [-2.32, 8.21, 24.15], [-4.64, 9.85, 24.15], [-2.32, 9.88, 26.48], [-4.63, 11.53, 26.46], [-2.3, 6.52, 26.5], [-4.67, 6.67, 28.9], [-2.15, 8.16, 28.58], [-4.66, 9.83, 28.71], [-6.96, 9.84, 7.91], [0.0, 4.96, 8.1], [-6.96, 6.56, 7.81], [0.0, 0.02, 10.23], [-6.97, 8.24, 10.21], [-0.0, 3.27, 10.24], [2.32, 3.28, 12.55], [0.0, 4.92, 12.55], [-6.96, 6.57, 12.55], [0.0, 6.57, 14.87], [-6.96, 8.21, 14.87], [0.0, 3.28, 14.87], [-6.96, 9.85, 17.19], [0.0, 4.92, 17.19], [-6.96, 6.57, 17.19], [0.0, 0.0, 19.51], [-6.96, 8.21, 19.51], [0.0, 3.28, 19.51], [-6.96, 9.85, 21.83], [0.0, 4.92, 21.83], [2.32, 6.57, 21.83], [0.0, 0.0, 24.15], [-6.96, 8.21, 24.15], [0.0, 3.28, 24.15], [2.34, 3.32, 26.42], [0.01, 4.94, 26.54], [-6.99, 6.6, 26.51], [-4.69, 12.94, 28.96], [-7.07, 8.25, 28.72], [-0.08, 3.07, 28.6], [-2.32, 3.27, 7.91], [-4.64, 4.96, 8.1], [2.32, 6.56, 7.81], [0.0, 6.59, 10.23], [-2.32, 1.68, 10.21], [-0.0, 9.83, 10.24], [-2.32, 3.28, 12.55], [-4.64, 4.92, 12.55], [2.32, 6.57, 12.55], [-4.64, 6.57, 14.87], [2.32, 8.21, 14.87], [0.0, 9.85, 14.87], [-2.32, 3.28, 17.19], [-4.64, 4.92, 17.19], [2.32, 6.57, 17.19], [0.0, 6.57, 19.51], [-2.32, 1.64, 19.51], [0.0, 9.85, 19.51], [-2.32, 3.28, 21.83], [-4.64, 4.92, 21.83], [-2.32, 6.57, 21.83], [0.0, 6.57, 24.15], [2.32, 8.21, 24.15], [-4.64, 3.28, 24.15], [-2.36, 3.33, 26.4], [-4.68, 5.0, 26.52], [2.32, 6.55, 26.45], [0.16, 6.47, 29.0], [-2.29, 1.64, 28.53], [-4.51, 3.22, 28.81], [-4.76, 4.88, 52.03], [-4.59, 7.23, 52.71], [-5.57, 7.91, 50.51], [-7.96, 7.14, 50.32], [-4.44, 4.66, 48.2], [-4.51, 7.17, 48.29], [-5.56, 7.91, 46.12], [-7.96, 7.14, 46.12], [-4.4, 4.63, 43.98], [-4.47, 7.14, 43.98], [-5.56, 7.91, 41.84], [-7.96, 7.14, 41.83], [-4.4, 4.63, 39.69], [-4.47, 7.14, 39.69], [-5.56, 7.91, 37.55], [-7.96, 7.14, 37.55], [-4.39, 4.51, 35.36], [-4.28, 7.02, 35.56], [-5.56, 7.97, 33.7], [-8.01, 7.32, 33.5], [-4.48, 4.42, 31.37], [-4.29, 7.0, 31.58], [-0.12, 1.6, 52.03], [0.05, 3.94, 52.71], [-0.93, 4.63, 50.51], [-3.32, 3.86, 50.32], [0.2, 1.37, 48.2], [0.13, 3.89, 48.29], [-0.92, 4.63, 46.12], [-3.31, 3.85, 46.12], [0.24, 1.34, 43.98], [0.17, 3.85, 43.98], [-0.92, 4.63, 41.84], [-3.31, 3.85, 41.83], [0.24, 1.34, 39.69], [0.17, 3.85, 39.69], [-0.92, 4.63, 37.55], [-3.31, 3.85, 37.55], [0.09, 1.53, 35.57], [0.06, 4.01, 35.33], [-1.05, 4.79, 33.14], [-3.21, 3.58, 33.32], [-7.12, 7.22, 31.14], [-0.09, 4.43, 30.77], [-2.44, 8.17, 52.03], [-2.27, 10.51, 52.71], [-3.25, 11.2, 50.51], [-5.64, 10.42, 50.32], [-2.12, 7.94, 48.2], [-2.19, 10.45, 48.29], [-3.24, 11.19, 46.12], [-5.63, 10.42, 46.12], [-2.08, 7.91, 43.98], [-2.15, 10.42, 43.98], [-3.24, 11.19, 41.84], [-5.63, 10.42, 41.83], [-2.08, 7.91, 39.69], [-2.15, 10.42, 39.69], [-3.24, 11.19, 37.55], [-5.63, 10.42, 37.55], [-1.9, 7.88, 35.32], [-2.16, 10.39, 35.44], [-3.52, 11.37, 33.56], [-5.83, 10.41, 33.2], [-2.24, 8.52, 31.28], [-2.4, 11.03, 31.36], [2.2, 4.88, 52.03], [2.37, 7.23, 52.71], [1.39, 7.91, 50.51], [-1.0, 7.14, 50.32], [2.52, 4.66, 48.2], [2.45, 7.17, 48.29], [1.4, 7.91, 46.12], [-0.99, 7.14, 46.12], [2.56, 4.63, 43.98], [2.49, 7.14, 43.98], [1.4, 7.91, 41.84], [-0.99, 7.14, 41.83], [2.56, 4.63, 39.69], [2.49, 7.14, 39.69], [1.4, 7.91, 37.55], [-0.99, 7.14, 37.55], [2.5, 4.61, 35.43], [2.44, 7.12, 35.36], [1.73, 7.62, 32.94], [-0.84, 7.3, 33.09], [2.55, 3.85, 30.72], [2.51, 6.73, 30.69]], "largest_force_eV_per_A": 0.028}, "notes_on_the_results": {"warnings": ["In r²SCAN's narrower gaps the two crystals' bands overlap, so charge that passes between them may make the offsets too small.", "The joined cell has rearranged, moving an atom of Cd in CdS by 2.0 Å, and another search could end elsewhere."]}, "run_times": ["structure search with the learned potential PET-MAD and D3 (178 atoms): 249 s on 16 vCPUs (Intel Xeon).", "r²SCAN+rVV10 potentials and edges of a bulk crystal in our DFT code, 2 runs (2 to 3 atoms): 6 to 13 s each on 16 vCPUs (AMD EPYC, Intel Xeon).", "HSE06 band edges of a bulk crystal in our DFT code, 2 runs (2 to 3 atoms): 7 to 9 s each on 16 vCPUs (AMD EPYC, Intel Xeon).", "r²SCAN+rVV10 relaxation of a slab in our DFT code, 3 runs (88 to 178 atoms): 76 to 461 s each on 16 vCPUs (AMD EPYC, Intel Xeon).", "r²SCAN+rVV10 single point of a slab in our DFT code, 3 runs (88 to 178 atoms): 146 to 310 s each on 16 vCPUs (AMD EPYC, Intel Xeon)."]}